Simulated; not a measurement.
{"material": "I4/mcm KN₃(100) on Fm-3m ZrO₂(111)", "family": "junctions of semiconductors and insulators", "design": {"substrate": "ZrO2 Fm-3m", "film": "KN3", "fit": 1}, "method": "One abrupt interface between two stoichiometric slabs in vacuum, at 0 K, with the film strained to the substrate. Indices are on the axes of each space group's standard setting. Each crystal was relaxed beforehand in r²SCAN+rVV10 in VASP. The learned potential PET-MAD ranked its faces and endings, and with D3 chose the arrangement, and but for magnetic metals and some other magnets set the film's thinning and inner displacements and each slab's far face, which DFT holds as they are. r²SCAN+rVV10 in our DFT code (PAW, 480 eV, dipole correction) relaxed up to 6 Å on each side of the interface, and the same atoms of each slab alone, for up to three pairs of endings. The values are those of the pair with the highest work of separation less the cost of its two cuts, which is the potential's less what the bare slabs gain in DFT. Band edges are those of the unstrained bulk crystals in HSE06, plus any spin–orbit shift from r²SCAN in VASP, lined up by the atoms' potentials in each slab's middle, and followed to the interface along any field there.", "check_against_measurements": {"summary": "The valence offsets were compared with published measurements on 103 pairs, whatever face was measured, and the conduction offsets on 40, many of them derived from measured gaps. They were 0.91 and 0.93 eV off (root mean square). Half of the valence offsets were within 0.38 eV, but 19 missed by over 1 eV, and the worst by 3.9 eV. Sorted afterwards, those with a face that is said to be made neutral by a partly filled plane, or with a warning of a field, did no better than predicting no change, and those with a gap of over 6 eV were about 1.2 eV off. The work and the dipole are unchecked. About a fifth of the library was added after this comparison: most of its magnets, ordered alloys and semimetals, every crystal of over 24 atoms, and those with Pr, Nd or a noble gas.", "properties": {"valence offset": {"bar": "missed, with a mean error in a change of 0.92 eV, against a bar of 0.35 and 1.76 for predicting no change", "least_change_taken_as_resolved": "0.95 eV"}, "conduction offset": {"bar": "missed, with a mean error in a change of 0.70 eV, against a bar of 0.35 and 1.42 for predicting no change", "least_change_taken_as_resolved": "0.95 eV"}}}, "known_limit": "Our DFT code often warns that a k-mesh, which is shifted off Γ, lacks the crystal's symmetry. For 107 bulk crystals with that warning, the HSE06 gaps were within 0.1 eV of VASP's. Its effect on the slabs is untested.", "warnings": ["Nothing tests how far the two crystals would react in time, or whether this interface could be grown. Other faces, endings or oxygen contents can give very different values."], "caution": "Some of these results are doubtful; see the notes after them.", "substrate": {"formula": "ZrO2", "space_group": "Fm-3m", "lattice_lengths_A": [5.081, 5.081, 5.081], "face": "(111)", "cells_in_the_ending": 1, "outer_planes_before_relaxing": "O, Zr at 0.7 Å, O at 1.5 Å, O at 2.9 Å", "on_the_relaxed_bare_face": "each element's outermost atom lies at a depth of 0.0 Å for O and 0.8 Å for Zr", "hse06_gap_eV": 5.0, "r2scan_rvv10_gap_without_spin_orbit_coupling_eV": 3.89, "spin_orbit_coupling_included": true, "bare_ionisation_energy_eV": 7.88, "bare_electron_affinity_eV": 2.88}, "film": {"formula": "KN3", "space_group": "I4/mcm", "lattice_lengths_A": [6.058, 6.058, 6.907], "face": "(100)", "cells_in_the_ending": 1, "outer_planes_before_relaxing": "N₂, K₂N₂ at 0.8 Å, N₂ at 1.7 Å", "on_the_relaxed_bare_face": "each element's outermost atom lies at a depth of 0.0 Å for N and 0.8 Å for K", "note": "The lattice lengths are the unstrained crystal's, and the bare levels the strained film's.", "hse06_gap_eV": 5.52, "r2scan_rvv10_gap_without_spin_orbit_coupling_eV": 4.62, "spin_orbit_coupling_included": false, "bare_ionisation_energy_eV": 6.13, "bare_electron_affinity_eV": 0.61}, "fit": "1 cell of KN₃(100) on 4 of ZrO₂(111), with [010] along [1-21], in 44.7 Å² and 132 atoms; the film is strained by +4.0% and +2.7% in the plane and −0.3% along its normal", "values": {"valence_offset_eV": 0.39, "conduction_offset_eV": 0.91, "work_of_separation_J_per_m2": 0.58, "shortest_distance_across_A": 2.35, "interface_dipole_eV": -1.36, "alignment": "staggered (type II), with the lower conduction edge in ZrO₂ and the higher valence edge in KN₃"}, "standard_errors": {}, "definitions": {"valence_offset_eV": "The film's valence edge less the substrate's.", "conduction_offset_eV": "The film's conduction edge less the substrate's.", "work_of_separation_J_per_m2": "The energy to part the interface into two relaxed slabs, with the film still strained.", "shortest_distance_across_A": "The shortest distance between an atom of the substrate and one of the film.", "interface_dipole_eV": "How far joining raises the film's levels against the substrate's, from where a common vacuum level puts them."}, "search": ["the learned potential PET-MAD, with D3's dispersion, relaxed 32 placings, and has a work of separation of 0.64 J/m² for this one", "ZrO₂ ends, before relaxing and in one cell of its face, in O, Zr at 0.7 Å, O at 1.5 Å, O at 2.9 Å", "KN₃ ends, before relaxing and in one cell of its face, in N₂, K₂N₂ at 0.8 Å, N₂ at 1.7 Å"], "other_endings": [], "bonding": "shortest distance across 2.35 Å (N–Zr, the film's atom first); contacts within 1.17 times their covalent radii and 0.7 Å of both atoms' shortest: N–Zr 4.5 per nm² at 2.35–2.65 Å, K–O 6.7 per nm² at 2.64–3.03 Å", "structure": {"cell_A": [[0.0, 6.223, 0.0], [-7.185, 0.0, 0.0], [0.0, 0.0, 50.4]], "symbols": "O Zr O O Zr O O Zr O O Zr O O Zr O O Zr O O Zr O O Zr O O Zr O O Zr O O Zr O O Zr O O Zr O O Zr O O Zr O O Zr O O Zr O O Zr O O Zr O O Zr O O Zr O O Zr O O Zr O O Zr O O Zr O O Zr O O Zr O O Zr O N N K K N N N N N N K K N N N N N N K K N N N N N N K K N N N N N N K K N N N N N N K K N N N N", "substrate_atoms": 84, "positions_from_the_learned_potential_A": [[-3.59, 2.07, 6.57], [-3.59, 6.21, 7.37], [-1.79, 1.04, 8.1], [-3.59, 6.22, 9.51], [-1.8, 1.03, 10.26], [-3.59, 2.07, 10.99], [-1.8, 1.04, 12.46], [-3.59, 2.07, 13.19], [-3.59, 0.0, 13.92], [-3.59, 2.07, 15.39], [-3.59, 0.0, 16.12], [-1.8, 1.04, 16.86], [-3.59, 0.0, 18.32], [-1.8, 1.04, 19.06], [-3.59, 2.07, 19.79], [-1.8, 0.95, 21.2], [-3.55, 2.11, 21.99], [-3.54, 0.14, 22.83], [-3.48, 2.37, 24.28], [-3.59, 0.01, 24.89], [-1.84, 0.83, 25.63], [-5.39, 5.19, 6.57], [-5.39, 3.1, 7.37], [-3.59, 4.15, 8.1], [-5.39, 3.11, 9.51], [-3.6, 4.15, 10.26], [-5.39, 5.18, 10.99], [-3.59, 4.15, 12.46], [-5.39, 5.19, 13.19], [-5.39, 3.11, 13.92], [-5.39, 5.19, 15.39], [-5.39, 3.11, 16.12], [-3.59, 4.15, 16.86], [-5.39, 3.11, 18.32], [-3.59, 4.15, 19.06], [-5.39, 5.19, 19.79], [-3.64, 4.24, 21.33], [-5.39, 5.25, 21.95], [-5.39, 2.94, 22.75], [-5.46, 5.12, 24.02], [-5.36, 3.21, 24.85], [-3.85, 4.45, 25.89], [-7.18, 2.07, 6.57], [-0.0, 6.21, 7.37], [-5.39, 1.04, 8.1], [-7.18, 6.22, 9.51], [-5.39, 1.03, 10.26], [-7.18, 2.07, 10.99], [-5.39, 1.04, 12.46], [0.0, 2.07, 13.19], [-0.0, 0.0, 13.92], [0.0, 2.07, 15.39], [-0.0, 0.0, 16.12], [-5.39, 1.04, 16.86], [-0.0, 0.0, 18.32], [-5.39, 1.04, 19.06], [0.0, 2.07, 19.79], [-5.4, 0.97, 21.23], [-0.03, 2.08, 21.99], [-0.09, 0.18, 22.88], [-0.08, 2.33, 24.37], [-7.16, 0.04, 24.99], [-5.31, 1.03, 25.54], [-1.79, 5.19, 6.57], [-1.8, 3.1, 7.37], [-7.18, 4.15, 8.1], [-1.8, 3.11, 9.51], [-0.0, 4.15, 10.26], [-1.8, 5.18, 10.99], [-0.0, 4.15, 12.46], [-1.8, 5.19, 13.19], [-1.8, 3.11, 13.92], [-1.8, 5.19, 15.39], [-1.8, 3.11, 16.12], [-0.0, 4.15, 16.86], [-1.8, 3.11, 18.32], [0.0, 4.15, 19.06], [-1.8, 5.19, 19.79], [-7.13, 4.26, 21.32], [-1.78, 5.19, 22.02], [-1.78, 3.05, 22.48], [-1.81, 4.94, 24.16], [-1.78, 3.13, 25.15], [-7.08, 4.45, 25.97], [-3.12, 0.03, 43.83], [-6.73, 4.17, 43.83], [-4.92, 2.1, 43.08], [-1.33, 2.1, 43.07], [-3.13, 5.29, 43.17], [-6.71, 5.14, 43.18], [-3.15, 4.32, 42.49], [-6.71, 6.12, 42.51], [-6.7, 2.95, 40.95], [-3.15, 1.26, 40.95], [-1.33, 5.22, 40.3], [-4.92, 5.22, 40.23], [-6.71, 2.11, 40.13], [-3.14, 2.11, 40.14], [-6.71, 1.25, 39.33], [-3.13, 2.95, 39.32], [-2.86, 5.93, 38.09], [-6.97, 4.5, 38.09], [-4.92, 2.11, 37.24], [-1.33, 2.1, 37.13], [-3.13, 5.22, 37.18], [-6.72, 5.22, 37.19], [-3.38, 4.5, 36.28], [-6.47, 5.93, 36.28], [-6.46, 2.82, 35.07], [-3.38, 1.39, 35.07], [-1.33, 5.22, 34.22], [-4.92, 5.21, 34.11], [-6.72, 2.11, 34.16], [-3.13, 2.11, 34.17], [-6.97, 1.39, 33.26], [-2.88, 2.82, 33.26], [-3.15, 6.04, 31.96], [-6.73, 4.36, 32.08], [-4.91, 2.1, 31.14], [-1.32, 2.12, 31.07], [-3.16, 5.19, 31.14], [-6.72, 5.22, 31.28], [-3.18, 4.35, 30.33], [-6.72, 6.07, 30.47], [-6.6, 3.0, 29.03], [-3.19, 1.25, 28.75], [-1.34, 5.24, 28.29], [-5.11, 5.23, 28.14], [-6.78, 2.05, 28.36], [-2.71, 2.05, 28.05], [-6.97, 1.1, 27.71], [-2.2, 2.88, 27.39]], "relaxed_positions_A": [[-3.59, 2.07, 6.57], [-3.59, 6.21, 7.37], [-1.79, 1.04, 8.1], [-3.59, 6.22, 9.51], [-1.8, 1.03, 10.26], [-3.59, 2.07, 10.99], [-1.8, 1.04, 12.46], [-3.59, 2.07, 13.19], [-3.59, 0.0, 13.92], [-3.59, 2.07, 15.39], [-3.59, 0.0, 16.12], [-1.8, 1.04, 16.86], [-3.59, 0.0, 18.32], [-1.8, 1.04, 19.06], [-3.59, 2.07, 19.79], [-1.8, 0.96, 21.2], [-3.56, 2.11, 22.0], [-3.55, 0.13, 22.81], [-3.53, 2.36, 24.25], [-3.6, -0.0, 24.88], [-1.84, 0.86, 25.53], [-5.39, 5.19, 6.57], [-5.39, 3.1, 7.37], [-3.59, 4.15, 8.1], [-5.39, 3.11, 9.51], [-3.6, 4.15, 10.26], [-5.39, 5.18, 10.99], [-3.59, 4.15, 12.46], [-5.39, 5.19, 13.19], [-5.39, 3.11, 13.92], [-5.39, 5.19, 15.39], [-5.39, 3.11, 16.12], [-3.59, 4.15, 16.86], [-5.39, 3.11, 18.32], [-3.59, 4.15, 19.06], [-5.39, 5.19, 19.79], [-3.62, 4.23, 21.33], [-5.39, 5.23, 21.96], [-5.4, 2.98, 22.71], [-5.44, 5.13, 24.03], [-5.37, 3.22, 24.85], [-3.83, 4.44, 25.88], [-7.18, 2.07, 6.57], [-0.0, 6.21, 7.37], [-5.39, 1.04, 8.1], [-7.18, 6.22, 9.51], [-5.39, 1.03, 10.26], [-7.18, 2.07, 10.99], [-5.39, 1.04, 12.46], [0.0, 2.07, 13.19], [0.0, 0.0, 13.92], [0.0, 2.07, 15.39], [0.0, 0.0, 16.12], [-5.39, 1.04, 16.86], [0.0, 0.0, 18.32], [-5.39, 1.04, 19.06], [0.0, 2.07, 19.79], [-5.4, 0.97, 21.23], [-0.02, 2.07, 22.0], [-0.08, 0.16, 22.88], [-0.04, 2.32, 24.36], [-7.14, 0.04, 25.03], [-5.29, 1.03, 25.54], [-1.79, 5.19, 6.57], [-1.8, 3.1, 7.37], [-7.18, 4.15, 8.1], [-1.8, 3.11, 9.51], [-0.0, 4.15, 10.26], [-1.8, 5.18, 10.99], [0.0, 4.15, 12.46], [-1.8, 5.19, 13.19], [-1.8, 3.11, 13.92], [-1.8, 5.19, 15.39], [-1.8, 3.11, 16.12], [0.0, 4.15, 16.86], [-1.8, 3.11, 18.32], [0.0, 4.15, 19.06], [-1.8, 5.19, 19.79], [-7.16, 4.26, 21.32], [-1.78, 5.2, 22.03], [-1.77, 3.02, 22.58], [-1.81, 4.95, 24.15], [-1.8, 3.1, 25.05], [-7.05, 4.43, 25.96], [-3.08, -0.13, 43.73], [-6.68, 4.02, 43.73], [-4.88, 1.94, 42.99], [-1.29, 1.95, 42.98], [-3.09, 5.13, 43.07], [-6.67, 4.98, 43.08], [-3.11, 4.16, 42.4], [-6.66, 5.96, 42.41], [-6.66, 2.8, 40.85], [-3.11, 1.1, 40.86], [-1.29, 5.06, 40.21], [-4.88, 5.06, 40.14], [-6.67, 1.95, 40.04], [-3.1, 1.95, 40.04], [-6.67, 1.1, 39.23], [-3.09, 2.8, 39.23], [-2.82, 5.77, 37.99], [-6.93, 4.35, 37.99], [-4.88, 1.95, 37.15], [-1.29, 1.94, 37.03], [-3.09, 5.07, 37.09], [-6.68, 5.06, 37.09], [-3.34, 4.35, 36.19], [-6.43, 5.77, 36.18], [-6.42, 2.66, 34.97], [-3.34, 1.23, 34.97], [-1.29, 5.06, 34.13], [-4.88, 5.06, 34.01], [-6.68, 1.96, 34.07], [-3.09, 1.95, 34.07], [-6.93, 1.23, 33.17], [-2.83, 2.66, 33.17], [-3.08, 5.88, 31.89], [-6.69, 4.19, 31.98], [-4.87, 1.94, 31.08], [-1.28, 1.95, 30.97], [-3.13, 5.02, 31.08], [-6.67, 5.06, 31.18], [-3.18, 4.17, 30.28], [-6.65, 5.92, 30.38], [-6.54, 2.75, 28.89], [-3.1, 1.09, 28.69], [-1.3, 5.04, 28.3], [-5.04, 5.09, 28.13], [-6.77, 1.82, 28.2], [-2.68, 1.93, 27.99], [-7.03, 0.89, 27.55], [-2.24, 2.79, 27.33]], "largest_force_eV_per_A": 0.089}, "notes_on_the_results": {"warnings": ["In the slab of KN₃, the elements' potentials have shifted from the bulk's by amounts that differ by 0.38 eV, and their mean places its edges.", "In the joined cell, through much of the slab of KN₃, some distances between neighbours have changed by about 0.3 Å beyond any strain, so it may no longer have the structure that is named."]}, "run_times": ["structure search with the learned potential PET-MAD and D3 (132 atoms): 403 s on 16 vCPUs (AMD EPYC).", "r²SCAN+rVV10 potentials and edges of a bulk crystal in our DFT code, 2 runs (3 to 8 atoms): 3 to 4 s each on 16 vCPUs (AMD EPYC).", "HSE06 band edges of a bulk crystal in our DFT code, 2 runs (3 to 8 atoms): 7 to 11 s each on 16 vCPUs (AMD EPYC, Intel Xeon).", "r²SCAN+rVV10 relaxation of a slab in our DFT code, 3 runs (48 to 132 atoms): 43 to 857 s each on 16 vCPUs (AMD EPYC, Intel Xeon).", "r²SCAN+rVV10 single point of a slab in our DFT code, 3 runs (48 to 132 atoms): 37 to 133 s each on 16 vCPUs (AMD EPYC, Intel Xeon)."]}